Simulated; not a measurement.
{"material": "Cmcm HfGe₂(001) on I-42d SiO₂(100)", "family": "metals on semiconductors and insulators", "design": {"substrate": "SiO2 I-42d", "film": "HfGe2", "fit": 1}, "method": "One abrupt interface between two stoichiometric slabs in vacuum, at 0 K, with the film strained to the substrate. Indices are on the axes of each space group's standard setting. Each crystal was relaxed beforehand in r²SCAN+rVV10 in VASP. The learned potential PET-MAD ranked its faces and endings, and with D3 chose the arrangement, and but for magnetic metals and some other magnets set the film's thinning and inner displacements and each slab's far face, which DFT holds as they are. r²SCAN+rVV10 in our DFT code (PAW, 480 eV, dipole correction) relaxed up to 6 Å on each side of the interface, and the same atoms of each slab alone, for up to three pairs of endings. The values are those of the pair with the highest work of separation less the cost of its two cuts, which is the potential's less what the bare slabs gain in DFT. That pair's bare substrate is then looked up in a table, made once beforehand, of the slabs that this library's calculations relaxed for the same cut of that face. The lowest in the same cell and on the same k-mesh is taken, unless one on another mesh, or in a smaller cell that tiles this one, is clearly lower. Any with more paired anions is passed over. The table's slab is run as it stands, in this cell and on this k-mesh, and here it's 1.06 J/m² lower than the search's own. So the work of separation, the substrate's bare levels and the dipole are that slab's. The bare film is the search's own, and may not be its lowest. The field that carries the joined cell's band edges to the interface is still fitted with the search's own slab. Band edges are those of the unstrained bulk crystals in HSE06, plus any spin–orbit shift, lined up by the atoms' potentials in each slab's middle, and followed to the interface along any field there.", "check_against_measurements": {"summary": "The barriers were compared with published measurements on 249 pairs, whatever face was measured and with a pair's two barriers related by its measured gap, and were 0.45 eV off for electrons and 0.53 for holes (root mean square), with the largest misses on wide gaps. Their differences between two substrates under one metal beat predicting none, though for electrons only narrowly without the gaps of over 5 eV, but those between two metals on one substrate didn't: they were 0.44 eV off against 0.38, though 70% of those measured at 0.2 eV or more had the right sign. The works were compared with those of 62 pairs, mostly from liquid drops on ceramics or glass and then raised by 28% (the median by which the solid metals' calculated surface energies exceed their liquids' measured surface tensions), and were 0.76 J/m² too high on average, most of all on nitrides, SiC and diamond, and their differences were worse than predicting none (1.04 against 0.54 J/m²). The dipole is unchecked. Where two metals' barriers were calculated to differ by 0.65 eV or more, the measured difference was typically a third of that, so a ranking of metals is the calculation's, and may not hold in real contacts. The 25 electron barriers that were calculated at 0.6 eV or less, with 1.5 eV or more for holes, were 0.5 eV too low on average. About a fifth of the library was added after this comparison: most of its magnets, ordered alloys and semimetals, every crystal of over 24 atoms, and those with Pr, Nd or a noble gas. Eleven electron barriers with those metals, seven of them Cr's, were then 0.77 eV off, or 0.43 without Cr on BN, which was 2.2 eV too low. Three more were stopped unfinished.", "properties": {"electron barrier": {"bar": "missed, with an error in a change of substrate of 0.63 eV, against a bar of 0.40 and 1.31 for predicting no change", "least_change_taken_as_resolved": "0.65 eV"}, "hole barrier": {"bar": "missed, with an error in a change of substrate of 0.80 eV, against a bar of 0.40 and 1.71 for predicting no change", "least_change_taken_as_resolved": "0.8 eV"}}, "failed": {"a barrier's change between two metals on one substrate": "an error of 0.44 eV, against a bar of 0.40 and 0.38 for predicting no change", "work of separation": "an error in a change of 1.04 J/m², against a bar of 0.45 and 0.54 for predicting no change"}}, "known_limit": "Against measurements of liquid metals on crystals with a gap, this method's works of separation did worse than predicting no change. They are those of ideal, clean faces, and can be many times the measured ones, above all on diamond, SiC and nitrides. Our DFT code often warns that a k-mesh, which is shifted off Γ, lacks the crystal's symmetry. For 107 bulk crystals with that warning, the HSE06 gaps were within 0.1 eV of VASP's. Its effect on the slabs is untested.", "warnings": ["Nothing tests how far the two crystals would react in time, or whether this interface could be grown. Other faces, endings or oxygen contents can give very different values."], "caution": "Some of these results are doubtful; see the notes after them.", "substrate": {"formula": "SiO2", "space_group": "I-42d", "lattice_lengths_A": [4.886, 4.886, 7.298], "face": "(100)", "cells_in_the_ending": 1, "outer_planes_before_relaxing": "O, O at 0.7 Å, Si₂ at 1.2 Å, O at 1.7 Å (the cut goes through a plane of O₂, and leaves it partly filled, with O)", "on_the_relaxed_bare_face": "each element's outermost atom lies at a depth of 0.0 Å for O and 1.1 Å for Si", "hse06_gap_eV": 7.83, "r2scan_rvv10_gap_without_spin_orbit_coupling_eV": 6.53, "spin_orbit_coupling_included": false, "bare_ionisation_energy_eV": 9.82, "bare_electron_affinity_eV": 2.0}, "film": {"formula": "HfGe2", "space_group": "Cmcm", "lattice_lengths_A": [3.78, 14.938, 3.733], "face": "(001)", "cells_in_the_ending": 1, "outer_planes_before_relaxing": "HfGe₂, HfGe₂ at 1.9 Å", "on_the_relaxed_bare_face": "each element's outermost atom lies at a depth of 0.0 Å for Ge and 0.3 Å for Hf", "note": "The lattice lengths are the unstrained crystal's, and the bare levels the strained film's.", "bare_work_function_eV": 4.17}, "fit": "4 cells of HfGe₂(001) on 3 of SiO₂(100), with [100] along [001], in 107.0 Å² and 228 atoms; the film is strained by −1.9% and −3.5% in the plane and +2.5% along its normal", "values": {"electron_barrier_eV": 3.2, "hole_barrier_eV": 4.63, "work_of_separation_J_per_m2": 0.72, "shortest_distance_across_A": 1.88, "interface_dipole_eV": -1.03}, "standard_errors": {}, "definitions": {"electron_barrier_eV": "The substrate's conduction edge less the Fermi level.", "hole_barrier_eV": "The Fermi level less the substrate's valence edge.", "work_of_separation_J_per_m2": "The energy to part the interface into two relaxed slabs, with the film still strained.", "shortest_distance_across_A": "The shortest distance between an atom of the substrate and one of the film.", "interface_dipole_eV": "How far joining raises the film's levels against the substrate's, from where a common vacuum level puts them."}, "search": ["the learned potential PET-MAD, with D3's dispersion, relaxed 32 placings, and has a work of separation of 1.91 J/m² for this one, against its own bare slabs", "SiO₂ ends, before relaxing and in one cell of its face, in O, O at 0.7 Å, Si₂ at 1.2 Å, O at 1.7 Å (the cut goes through a plane of O₂, and leaves it partly filled, with O)", "HfGe₂ ends, before relaxing and in one cell of its face, in HfGe₂, HfGe₂ at 1.9 Å"], "other_endings": [], "bonding": "shortest distance across 1.88 Å (Ge–O, the film's atom first); contacts within 1.17 times their covalent radii and 0.7 Å of both atoms' shortest: Ge–O 0.9 per nm² at 1.88 Å, Hf–O 3.7 per nm² at 1.95–2.32 Å, Ge–Si 1.9 per nm² at 2.45–2.47 Å, Hf–Si 0.9 per nm² at 2.84 Å", "structure": {"cell_A": [[0.0, 7.298, 0.0], [-14.657, 0.0, 0.0], [0.0, 0.0, 46.08]], "symbols": "O O Si Si O O O O Si Si O O O O Si Si O O O O Si Si O O O O Si Si O O O O Si Si O O O O Si Si O O O O Si Si O O O O Si Si O O O O Si Si O O O O Si Si O O O O Si Si O O O O Si Si O O O O Si Si O O O O Si Si O O O O Si Si O O O O Si Si O O O O Si Si O O O O Si Si O O O O Si Si O O O O Si Si O O O O Si Si O O O O Si Si O O O O Si Si O O Hf Ge Ge Hf Ge Ge Hf Ge Ge Hf Ge Ge Hf Ge Ge Hf Ge Ge Hf Ge Ge Hf Ge Ge Hf Ge Ge Hf Ge Ge Hf Ge Ge Hf Ge Ge Hf Ge Ge Hf Ge Ge Hf Ge Ge Hf Ge Ge Hf Ge Ge Hf Ge Ge Hf Ge Ge Hf Ge Ge Hf Ge Ge Hf Ge Ge Hf Ge Ge Hf Ge Ge Hf Ge Ge Hf Ge Ge Hf Ge Ge Hf Ge Ge", "substrate_atoms": 144, "positions_from_the_learned_potential_A": [[-5.68, 0.76, 6.74], [-8.7, 2.74, 7.41], [-9.94, 1.63, 7.79], [-7.6, 3.28, 8.37], [-6.15, 2.75, 8.52], [-7.91, 4.59, 9.19], [-9.23, 1.02, 9.17], [-6.03, 6.36, 9.85], [-7.28, 5.53, 10.4], [-4.84, 0.05, 10.36], [-8.48, 6.47, 10.89], [-5.41, 0.91, 11.6], [-6.8, 4.55, 11.59], [-8.55, 2.74, 12.3], [-4.89, 1.82, 12.82], [-7.33, 3.65, 12.82], [-6.11, 2.74, 13.35], [-7.86, 4.56, 14.05], [-9.24, 0.91, 14.05], [-6.11, 6.39, 14.74], [-7.33, 5.47, 15.27], [-9.77, 0.0, 15.27], [-8.55, 6.39, 15.79], [-5.41, 0.91, 16.49], [-6.8, 4.56, 16.49], [-8.55, 2.74, 17.18], [-4.89, 1.82, 17.71], [-7.33, 3.65, 17.71], [-6.11, 2.74, 18.24], [-7.86, 4.56, 18.93], [-9.24, 0.91, 18.93], [-6.11, 6.39, 19.63], [-7.33, 5.47, 20.15], [-9.77, 0.0, 20.15], [-8.55, 6.39, 20.69], [-5.36, 0.9, 21.41], [-6.84, 4.47, 21.3], [-8.72, 2.78, 22.25], [-4.94, 1.97, 22.55], [-7.42, 3.68, 22.57], [-6.26, 2.72, 23.08], [-7.79, 4.78, 23.69], [-9.47, 0.84, 23.96], [-6.11, 6.9, 24.21], [-7.02, 5.7, 24.76], [-9.76, 7.12, 25.18], [-8.33, 6.37, 25.55], [-6.08, 4.78, 25.71], [-0.8, 0.76, 6.74], [-3.82, 2.74, 7.41], [-5.05, 1.63, 7.79], [-2.72, 3.28, 8.37], [-1.26, 2.75, 8.52], [-3.02, 4.59, 9.19], [-4.34, 1.02, 9.17], [-1.14, 6.36, 9.85], [-2.4, 5.53, 10.4], [-14.62, 0.05, 10.36], [-3.59, 6.47, 10.89], [-0.53, 0.91, 11.6], [-1.92, 4.55, 11.59], [-3.66, 2.74, 12.3], [-0.0, 1.82, 12.82], [-2.44, 3.65, 12.82], [-1.22, 2.74, 13.35], [-2.97, 4.56, 14.05], [-4.36, 0.91, 14.05], [-1.22, 6.39, 14.74], [-2.44, 5.47, 15.27], [-4.89, 0.0, 15.27], [-3.66, 6.39, 15.79], [-0.53, 0.91, 16.49], [-1.92, 4.56, 16.49], [-3.66, 2.74, 17.18], [-0.0, 1.82, 17.71], [-2.44, 3.65, 17.71], [-1.22, 2.74, 18.24], [-2.97, 4.56, 18.93], [-4.36, 0.91, 18.93], [-1.22, 6.39, 19.63], [-2.44, 5.47, 20.15], [-4.89, 0.0, 20.15], [-3.67, 6.37, 20.68], [-0.52, 0.82, 21.44], [-1.87, 4.59, 21.38], [-3.82, 2.96, 21.93], [-0.09, 1.82, 22.62], [-2.51, 3.67, 22.53], [-1.39, 2.64, 23.06], [-2.89, 4.54, 23.83], [-4.3, 1.41, 23.91], [-1.03, 6.32, 24.53], [-2.45, 5.62, 24.91], [-4.89, 0.4, 25.06], [-3.6, 6.69, 25.05], [-2.3, 5.0, 26.42], [-10.57, 0.76, 6.74], [-13.59, 2.74, 7.41], [-0.17, 1.63, 7.79], [-12.49, 3.28, 8.37], [-11.03, 2.75, 8.52], [-12.79, 4.59, 9.19], [-14.11, 1.02, 9.17], [-10.91, 6.36, 9.85], [-12.17, 5.53, 10.4], [-9.73, 0.05, 10.36], [-13.37, 6.47, 10.89], [-10.3, 0.91, 11.6], [-11.69, 4.55, 11.59], [-13.44, 2.74, 12.3], [-9.77, 1.82, 12.82], [-12.21, 3.65, 12.82], [-10.99, 2.74, 13.35], [-12.74, 4.56, 14.05], [-14.13, 0.91, 14.05], [-10.99, 6.39, 14.74], [-12.21, 5.47, 15.27], [0.0, 0.0, 15.27], [-13.44, 6.39, 15.79], [-10.3, 0.91, 16.49], [-11.69, 4.56, 16.49], [-13.44, 2.74, 17.18], [-9.77, 1.82, 17.71], [-12.21, 3.65, 17.71], [-10.99, 2.74, 18.24], [-12.74, 4.56, 18.93], [-14.13, 0.91, 18.93], [-10.99, 6.39, 19.63], [-12.21, 5.47, 20.15], [0.0, 0.0, 20.15], [-13.43, 6.39, 20.68], [-10.3, 0.87, 21.42], [-11.73, 4.55, 21.41], [-13.57, 2.77, 22.05], [-9.89, 1.77, 22.69], [-12.31, 3.61, 22.58], [-11.17, 2.64, 23.16], [-12.83, 4.49, 23.85], [-14.19, 1.1, 23.97], [-10.78, 5.94, 24.68], [-12.21, 5.31, 25.07], [-14.64, 0.09, 25.15], [-13.23, 6.54, 25.52], [-12.21, 4.52, 26.5], [-5.53, 0.85, 39.03], [-0.29, 0.85, 39.34], [-3.36, 2.68, 39.24], [-1.21, 2.68, 37.34], [-6.24, 2.68, 37.21], [-3.36, 0.85, 37.39], [-5.48, 0.85, 35.33], [-0.63, 0.86, 35.35], [-3.35, 2.68, 35.38], [-1.25, 2.68, 33.45], [-6.18, 2.68, 33.45], [-3.39, 0.85, 33.45], [-5.48, 0.86, 31.58], [-0.53, 0.87, 31.52], [-3.33, 2.66, 31.54], [-1.19, 2.68, 29.51], [-6.21, 2.68, 29.63], [-3.35, 0.91, 29.63], [-5.45, 0.75, 27.84], [-0.4, 1.0, 27.39], [-3.35, 2.59, 27.67], [-12.86, 6.32, 39.03], [-7.62, 6.33, 39.34], [-10.69, 0.85, 39.24], [-8.54, 0.85, 37.34], [-13.57, 0.85, 37.21], [-10.69, 6.33, 37.39], [-12.81, 6.33, 35.33], [-7.95, 6.33, 35.35], [-10.67, 0.85, 35.38], [-8.58, 0.86, 33.45], [-13.5, 0.85, 33.45], [-10.71, 6.33, 33.45], [-12.83, 6.33, 31.56], [-7.96, 6.35, 31.53], [-10.69, 0.78, 31.36], [-8.58, 0.88, 29.54], [-13.49, 0.9, 29.59], [-10.71, 6.26, 29.34], [-13.03, 6.29, 27.75], [-7.66, 6.38, 27.74], [-10.71, 0.72, 27.24], [-5.53, 4.5, 39.03], [-0.29, 4.5, 39.34], [-3.36, 6.33, 39.24], [-1.21, 6.33, 37.34], [-6.24, 6.33, 37.21], [-3.36, 4.5, 37.39], [-5.48, 4.5, 35.33], [-0.63, 4.5, 35.35], [-3.35, 6.32, 35.38], [-1.25, 6.33, 33.45], [-6.18, 6.33, 33.45], [-3.39, 4.5, 33.45], [-5.48, 4.48, 31.59], [-0.62, 4.49, 31.54], [-3.33, 6.31, 31.51], [-1.18, 6.36, 29.63], [-6.13, 6.29, 29.77], [-3.41, 4.42, 29.54], [-5.62, 4.58, 27.6], [-0.6, 4.57, 27.58], [-3.24, 6.22, 27.77], [-12.86, 2.68, 39.03], [-7.62, 2.68, 39.34], [-10.69, 4.5, 39.24], [-8.54, 4.5, 37.34], [-13.57, 4.5, 37.21], [-10.69, 2.68, 37.39], [-12.81, 2.68, 35.33], [-7.95, 2.68, 35.35], [-10.67, 4.5, 35.38], [-8.58, 4.5, 33.45], [-13.5, 4.5, 33.45], [-10.71, 2.68, 33.45], [-12.84, 2.68, 31.58], [-7.94, 2.67, 31.53], [-10.67, 4.54, 31.47], [-8.49, 4.5, 29.6], [-13.52, 4.5, 29.68], [-10.79, 2.73, 29.69], [-12.81, 2.86, 27.71], [-7.44, 2.5, 27.41], [-9.8, 3.06, 27.41]], "relaxed_positions_A": [[-5.68, 0.76, 6.74], [-8.7, 2.74, 7.41], [-9.94, 1.63, 7.79], [-7.6, 3.28, 8.37], [-6.15, 2.75, 8.52], [-7.91, 4.59, 9.19], [-9.23, 1.02, 9.17], [-6.03, 6.36, 9.85], [-7.28, 5.53, 10.4], [-4.84, 0.05, 10.36], [-8.48, 6.47, 10.89], [-5.41, 0.91, 11.6], [-6.8, 4.55, 11.59], [-8.55, 2.74, 12.3], [-4.89, 1.82, 12.82], [-7.33, 3.65, 12.82], [-6.11, 2.74, 13.35], [-7.86, 4.56, 14.05], [-9.24, 0.91, 14.05], [-6.11, 6.39, 14.74], [-7.33, 5.47, 15.27], [-9.77, 0.0, 15.27], [-8.55, 6.39, 15.79], [-5.41, 0.91, 16.49], [-6.8, 4.56, 16.49], [-8.55, 2.74, 17.18], [-4.89, 1.82, 17.71], [-7.33, 3.65, 17.71], [-6.11, 2.74, 18.24], [-7.86, 4.56, 18.93], [-9.24, 0.91, 18.93], [-6.11, 6.39, 19.63], [-7.33, 5.47, 20.15], [-9.77, 0.0, 20.15], [-8.55, 6.39, 20.69], [-5.36, 0.89, 21.41], [-6.81, 4.45, 21.28], [-8.61, 2.68, 22.18], [-4.86, 1.87, 22.6], [-7.34, 3.61, 22.54], [-6.14, 2.71, 23.1], [-7.79, 4.68, 23.65], [-9.47, 0.89, 23.97], [-6.1, 6.76, 24.21], [-7.09, 5.61, 24.76], [-9.8, 7.13, 25.16], [-8.43, 6.31, 25.44], [-6.22, 4.71, 25.77], [-0.8, 0.76, 6.74], [-3.82, 2.74, 7.41], [-5.05, 1.63, 7.79], [-2.72, 3.28, 8.37], [-1.26, 2.75, 8.52], [-3.02, 4.59, 9.19], [-4.34, 1.02, 9.17], [-1.14, 6.36, 9.85], [-2.4, 5.53, 10.4], [-14.62, 0.05, 10.36], [-3.59, 6.47, 10.89], [-0.53, 0.91, 11.6], [-1.92, 4.55, 11.59], [-3.66, 2.74, 12.3], [0.0, 1.82, 12.82], [-2.44, 3.65, 12.82], [-1.22, 2.74, 13.35], [-2.97, 4.56, 14.05], [-4.36, 0.91, 14.05], [-1.22, 6.39, 14.74], [-2.44, 5.47, 15.27], [-4.89, 0.0, 15.27], [-3.66, 6.39, 15.79], [-0.53, 0.91, 16.49], [-1.92, 4.56, 16.49], [-3.66, 2.74, 17.18], [0.0, 1.82, 17.71], [-2.44, 3.65, 17.71], [-1.22, 2.74, 18.24], [-2.97, 4.56, 18.93], [-4.36, 0.91, 18.93], [-1.22, 6.39, 19.63], [-2.44, 5.47, 20.15], [-4.89, 0.0, 20.15], [-3.67, 6.37, 20.68], [-0.5, 0.84, 21.45], [-1.84, 4.52, 21.3], [-3.73, 2.84, 21.97], [-0.04, 1.85, 22.62], [-2.46, 3.67, 22.51], [-1.31, 2.71, 23.09], [-2.91, 4.69, 23.66], [-4.23, 1.16, 23.91], [-1.18, 6.59, 24.5], [-2.38, 5.55, 24.91], [-4.89, 0.22, 25.11], [-3.66, 6.42, 25.35], [-1.82, 4.56, 26.04], [-10.57, 0.76, 6.74], [-13.59, 2.74, 7.41], [-0.17, 1.63, 7.79], [-12.49, 3.28, 8.37], [-11.03, 2.75, 8.52], [-12.79, 4.59, 9.19], [-14.11, 1.02, 9.17], [-10.91, 6.36, 9.85], [-12.17, 5.53, 10.4], [-9.73, 0.05, 10.36], [-13.37, 6.47, 10.89], [-10.3, 0.91, 11.6], [-11.69, 4.55, 11.59], [-13.44, 2.74, 12.3], [-9.77, 1.82, 12.82], [-12.21, 3.65, 12.82], [-10.99, 2.74, 13.35], [-12.74, 4.56, 14.05], [-14.13, 0.91, 14.05], [-10.99, 6.39, 14.74], [-12.21, 5.47, 15.27], [0.0, 0.0, 15.27], [-13.44, 6.39, 15.79], [-10.3, 0.91, 16.49], [-11.69, 4.56, 16.49], [-13.44, 2.74, 17.18], [-9.77, 1.82, 17.71], [-12.21, 3.65, 17.71], [-10.99, 2.74, 18.24], [-12.74, 4.56, 18.93], [-14.13, 0.91, 18.93], [-10.99, 6.39, 19.63], [-12.21, 5.47, 20.15], [0.0, 0.0, 20.15], [-13.43, 6.39, 20.67], [-10.3, 0.87, 21.41], [-11.71, 4.57, 21.4], [-13.51, 2.75, 22.0], [-9.85, 1.78, 22.67], [-12.28, 3.63, 22.57], [-11.09, 2.71, 23.13], [-12.87, 4.5, 23.82], [-14.13, 1.16, 23.99], [-10.92, 6.07, 24.58], [-12.29, 5.37, 25.03], [-14.7, 0.21, 25.17], [-13.37, 6.53, 25.52], [-12.2, 4.58, 26.45], [-5.63, 0.95, 39.06], [-0.39, 0.96, 39.38], [-3.46, 2.78, 39.27], [-1.32, 2.78, 37.37], [-6.34, 2.78, 37.24], [-3.46, 0.96, 37.42], [-5.58, 0.95, 35.37], [-0.73, 0.96, 35.38], [-3.45, 2.78, 35.41], [-1.35, 2.78, 33.48], [-6.28, 2.78, 33.48], [-3.49, 0.96, 33.49], [-5.58, 0.96, 31.65], [-0.65, 0.97, 31.51], [-3.44, 2.78, 31.59], [-1.33, 2.78, 29.55], [-6.21, 2.77, 29.71], [-3.5, 1.0, 29.64], [-5.63, 0.9, 27.76], [-0.48, 1.11, 27.43], [-3.46, 2.76, 27.7], [-12.96, 6.43, 39.06], [-7.72, 6.43, 39.38], [-10.79, 0.95, 39.27], [-8.64, 0.96, 37.37], [-13.67, 0.95, 37.24], [-10.79, 6.43, 37.42], [-12.91, 6.43, 35.37], [-8.06, 6.43, 35.38], [-10.78, 0.95, 35.41], [-8.68, 0.96, 33.48], [-13.61, 0.95, 33.48], [-10.82, 6.43, 33.49], [-12.95, 6.44, 31.59], [-8.0, 6.44, 31.58], [-10.79, 0.89, 31.44], [-8.67, 0.96, 29.63], [-13.57, 0.96, 29.58], [-10.81, 6.31, 29.43], [-13.06, 6.3, 27.75], [-7.75, 6.47, 27.8], [-10.75, 0.64, 27.27], [-5.63, 4.6, 39.06], [-0.39, 4.61, 39.38], [-3.46, 6.43, 39.27], [-1.32, 6.43, 37.37], [-6.34, 6.43, 37.24], [-3.46, 4.61, 37.42], [-5.58, 4.6, 35.37], [-0.73, 4.61, 35.38], [-3.45, 6.43, 35.41], [-1.35, 6.43, 33.48], [-6.28, 6.43, 33.48], [-3.49, 4.6, 33.49], [-5.59, 4.6, 31.64], [-0.73, 4.61, 31.55], [-3.44, 6.43, 31.59], [-1.32, 6.44, 29.58], [-6.25, 6.44, 29.78], [-3.5, 4.56, 29.61], [-5.74, 4.66, 27.66], [-0.68, 4.64, 27.53], [-3.48, 6.44, 27.9], [-12.96, 2.78, 39.06], [-7.72, 2.78, 39.38], [-10.79, 4.6, 39.27], [-8.64, 4.6, 37.37], [-13.67, 4.6, 37.24], [-10.79, 2.78, 37.42], [-12.91, 2.78, 35.37], [-8.06, 2.78, 35.38], [-10.78, 4.6, 35.41], [-8.68, 4.61, 33.48], [-13.61, 4.6, 33.48], [-10.82, 2.78, 33.49], [-12.96, 2.78, 31.59], [-8.0, 2.77, 31.57], [-10.78, 4.64, 31.54], [-8.57, 4.59, 29.67], [-13.66, 4.62, 29.73], [-10.89, 2.85, 29.75], [-12.99, 3.03, 27.73], [-7.61, 2.7, 27.64], [-10.03, 3.02, 27.43]], "largest_force_eV_per_A": 0.074}, "notes_on_the_results": {"warnings": ["Alone, the slab of SiO₂ has states deep in its gap, as a face that isn't fully reconstructed does. Its bare levels, the dipole and the work may therefore be far from a real surface's, and so may the line-up where the crystals hardly bond.", "The joined cell has rearranged, moving an atom of Ge in HfGe₂ by 1.8 Å, and another search could end elsewhere.", "Alone, the slab of SiO₂ has rearranged, moving an atom of O by 2.2 Å. Its bare levels are that slab's, and the work is measured against it.", "The method joins the film to the table's slab again only where under 0.5 J/m² of work is left, so this joined cell is the search's own, and may not be the lowest. A lower one would have a higher work, and could have another line-up and dipole.", "The comparison with measurements had each search's own bare slabs and joined cell, so it doesn't test a work that is found this way."]}, "run_times": ["structure search with the learned potential PET-MAD and D3 (228 atoms): 821 s on 16 vCPUs (AMD EPYC).", "r²SCAN+rVV10 potentials and edges of a bulk crystal in our DFT code (6 atoms): 6 s on 16 vCPUs (AMD EPYC).", "HSE06 band edges of a bulk crystal in our DFT code (6 atoms): 8 s on 16 vCPUs (AMD EPYC).", "r²SCAN+rVV10 relaxation of a slab in our DFT code, 3 runs (84 to 228 atoms): 116 to 1,877 s each on 16 vCPUs (AMD EPYC).", "r²SCAN+rVV10 single point of a slab in our DFT code (228 atoms): 302 s on 60 vCPUs (AMD EPYC).", "r²SCAN+rVV10 single point of a slab in our DFT code, 2 runs (84 to 144 atoms): 95 to 122 s each on 16 vCPUs (AMD EPYC).", "r²SCAN+rVV10 single point of the table's slab in our DFT code (144 atoms): 239 s on 16 vCPUs (Intel Xeon).", "HSE06 band edges of SiO₂, at listed points and over the zone, in our DFT code (6 atoms): 9 s on 16 vCPUs (AMD EPYC)."]}